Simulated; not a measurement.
{"material": "P4/mbm Nb₃B₂(100) on F-43m ZnTe(110)", "family": "metals on semiconductors and insulators", "design": {"substrate": "ZnTe", "film": "Nb3B2", "fit": 1}, "method": "One abrupt interface between two stoichiometric slabs in vacuum, at 0 K, with the film strained to the substrate. Indices are on the axes of each space group's standard setting. Each crystal was relaxed beforehand in r²SCAN+rVV10 in VASP. The learned potential PET-MAD ranked its faces and endings, and with D3 chose the arrangement, and but for magnetic metals and some other magnets set the film's thinning and inner displacements and each slab's far face, which DFT holds as they are. r²SCAN+rVV10 in our DFT code (PAW, 480 eV, dipole correction) relaxed up to 6 Å on each side of the interface, and the same atoms of each slab alone, for up to three pairs of endings. The values are those of the pair with the highest work of separation less the cost of its two cuts, which is the potential's less what the bare slabs gain in DFT. Band edges are those of the unstrained bulk crystals in HSE06, plus any spin–orbit shift from r²SCAN in VASP, lined up by the atoms' potentials in each slab's middle, and followed to the interface along any field there.", "check_against_measurements": {"summary": "The barriers were compared with published measurements on 249 pairs, whatever face was measured and with a pair's two barriers related by its measured gap, and were 0.45 eV off for electrons and 0.53 for holes (root mean square), with the largest misses on wide gaps. Their differences between two substrates under one metal beat predicting none, though for electrons only narrowly without the gaps of over 5 eV, but those between two metals on one substrate didn't: they were 0.44 eV off against 0.38, though 70% of those measured at 0.2 eV or more had the right sign. The works were compared with those of 62 pairs, mostly from liquid drops on ceramics or glass and then raised by 28% (the median by which the solid metals' calculated surface energies exceed their liquids' measured surface tensions), and were 0.76 J/m² too high on average, most of all on nitrides, SiC and diamond, and their differences were worse than predicting none (1.04 against 0.54 J/m²). The dipole is unchecked. Where two metals' barriers were calculated to differ by 0.65 eV or more, the measured difference was typically a third of that, so a ranking of metals is the calculation's, and may not hold in real contacts. The 25 electron barriers that were calculated at 0.6 eV or less, with 1.5 eV or more for holes, were 0.5 eV too low on average. About a fifth of the library was added after this comparison: most of its magnets, ordered alloys and semimetals, every crystal of over 24 atoms, and those with Pr, Nd or a noble gas. Eleven electron barriers with those metals, seven of them Cr's, were then 0.77 eV off, or 0.43 without Cr on BN, which was 2.2 eV too low. Three more were stopped unfinished.", "properties": {"electron barrier": {"bar": "missed, with an error in a change of substrate of 0.63 eV, against a bar of 0.40 and 1.31 for predicting no change", "least_change_taken_as_resolved": "0.65 eV"}, "hole barrier": {"bar": "missed, with an error in a change of substrate of 0.80 eV, against a bar of 0.40 and 1.71 for predicting no change", "least_change_taken_as_resolved": "0.8 eV"}}, "failed": {"a barrier's change between two metals on one substrate": "an error of 0.44 eV, against a bar of 0.40 and 0.38 for predicting no change", "work of separation": "an error in a change of 1.04 J/m², against a bar of 0.45 and 0.54 for predicting no change"}}, "known_limit": "Against measurements of liquid metals on crystals with a gap, this method's works of separation did worse than predicting no change. They are those of ideal, clean faces, and can be many times the measured ones, above all on diamond, SiC and nitrides. Our DFT code often warns that a k-mesh, which is shifted off Γ, lacks the crystal's symmetry. For 107 bulk crystals with that warning, the HSE06 gaps were within 0.1 eV of VASP's. Its effect on the slabs is untested.", "warnings": ["Nothing tests how far the two crystals would react in time, or whether this interface could be grown. Other faces, endings or oxygen contents can give very different values."], "substrate": {"formula": "ZnTe", "space_group": "F-43m", "lattice_lengths_A": [6.085, 6.085, 6.085], "face": "(110)", "cells_in_the_ending": 1, "outer_planes_before_relaxing": "ZnTe, ZnTe at 2.2 Å", "on_the_relaxed_bare_face": "each element's outermost atom lies at a depth of 0.0 Å for Te and 0.7 Å for Zn", "hse06_gap_eV": 2.03, "r2scan_rvv10_gap_without_spin_orbit_coupling_eV": 1.83, "spin_orbit_coupling_included": true, "bare_ionisation_energy_eV": 5.37, "bare_electron_affinity_eV": 3.33}, "film": {"formula": "Nb3B2", "space_group": "P4/mbm", "lattice_lengths_A": [6.195, 6.195, 3.289], "face": "(100)", "cells_in_the_ending": 1, "outer_planes_before_relaxing": "Nb, B at 0.5 Å, Nb at 1.1 Å, B at 1.8 Å", "on_the_relaxed_bare_face": "each element's outermost atom lies at a depth of 0.0 Å for Nb and 0.5 Å for B", "note": "The lattice lengths are the unstrained crystal's, and the bare levels the strained film's.", "bare_work_function_eV": 3.95}, "fit": "4 cells of Nb₃B₂(100) on 3 of ZnTe(110), with [010] along [001], in 78.6 Å² and 134 atoms; the film is strained by −1.8% and −1.9% in the plane and +1.0% along its normal", "values": {"electron_barrier_eV": 0.79, "hole_barrier_eV": 1.25, "work_of_separation_J_per_m2": 2.19, "shortest_distance_across_A": 2.09, "interface_dipole_eV": -0.17}, "standard_errors": {}, "definitions": {"electron_barrier_eV": "The substrate's conduction edge less the Fermi level.", "hole_barrier_eV": "The Fermi level less the substrate's valence edge.", "work_of_separation_J_per_m2": "The energy to part the interface into two relaxed slabs, with the film still strained.", "shortest_distance_across_A": "The shortest distance between an atom of the substrate and one of the film.", "interface_dipole_eV": "How far joining raises the film's levels against the substrate's, from where a common vacuum level puts them."}, "search": ["the learned potential PET-MAD, with D3's dispersion, relaxed 48 placings of 3 pairs of endings, and has a work of separation of 2.28 J/m² for this one", "ZnTe ends, before relaxing and in one cell of its face, in ZnTe, ZnTe at 2.2 Å", "Nb₃B₂ ends, before relaxing and in one cell of its face, in Nb, B at 0.5 Å, Nb at 1.1 Å, B at 1.8 Å"], "other_endings": ["in the same DFT with Nb₃B₂ ending in Nb, B at 0.7 Å, Nb at 1.1 Å, Nb at 2.0 Å, which ranks 0.49 J/m² behind: electron barrier 0.87 eV, hole barrier 1.16 eV, dipole −0.77 eV and work of separation 2.04 J/m², with a bare work function of 3.44 eV for Nb₃B₂ and B–Zn nearest across (its joined cell's furthest atom, of Te, moved 1.54 Å; less sure, for a rearranged joined cell)", "in the same DFT with Nb₃B₂ ending in B, Nb at 0.5 Å, Nb at 1.3 Å, B at 1.8 Å, which ranks 0.70 J/m² behind: electron barrier 1.21 eV, hole barrier 0.82 eV, dipole −0.02 eV and work of separation 1.81 J/m², with a bare work function of 4.52 eV for Nb₃B₂ and B–Zn nearest across (its joined cell's furthest atom, of Zn, moved 0.75 Å)"], "bonding": "shortest distance across 2.09 Å (B–Zn, the film's atom first); contacts within 1.17 times their covalent radii and 0.7 Å of both atoms' shortest: B–Zn 6.4 per nm² at 2.09–2.33 Å, Nb–Zn 7.6 per nm² at 2.73–2.80 Å, Nb–Te 11.5 per nm² at 2.80–3.21 Å", "structure": {"cell_A": [[0.0, 6.085, 0.0], [-12.909, 0.0, 0.0], [0.0, 0.0, 43.2]], "symbols": "Zn Te Zn Te Zn Te Zn Te Zn Te Zn Te Zn Te Zn Te Zn Te Zn Te Zn Te Zn Te Zn Te Zn Te Zn Te Zn Te Zn Te Zn Te Zn Te Zn Te Zn Te Zn Te Zn Te Zn Te Zn Te Zn Te Zn Te Nb B Nb B Nb Nb B Nb B Nb Nb B Nb B Nb Nb B Nb B Nb Nb B Nb B Nb Nb B Nb B Nb Nb B Nb B Nb Nb B Nb B Nb Nb B Nb B Nb Nb B Nb B Nb Nb B Nb B Nb Nb B Nb B Nb Nb B Nb B Nb Nb B Nb B Nb Nb B Nb B Nb Nb B Nb B Nb", "substrate_atoms": 54, "positions_from_the_learned_potential_A": [[-8.61, 5.62, 7.25], [-6.46, 4.4, 6.52], [-6.46, 3.06, 8.78], [-8.61, 1.53, 8.89], [-8.61, 6.07, 11.03], [-6.45, 4.55, 10.99], [-6.45, 3.04, 13.16], [-8.61, 1.52, 13.16], [-8.61, 0.0, 15.31], [-6.45, 4.56, 15.31], [-6.45, 3.04, 17.46], [-8.61, 1.52, 17.46], [-8.61, 0.04, 19.64], [-6.45, 4.61, 19.55], [-6.45, 2.75, 21.36], [-8.6, 1.44, 21.95], [-8.15, 0.3, 24.6], [-6.45, 4.45, 23.44], [-4.31, 5.62, 7.25], [-2.15, 4.4, 6.52], [-2.15, 3.06, 8.78], [-4.31, 1.53, 8.89], [-4.3, 6.07, 11.03], [-2.15, 4.55, 10.99], [-2.15, 3.04, 13.16], [-4.3, 1.52, 13.16], [-4.3, 0.0, 15.31], [-2.15, 4.56, 15.31], [-2.15, 3.04, 17.46], [-4.3, 1.52, 17.46], [-4.29, 0.04, 19.64], [-2.18, 4.58, 19.6], [-2.23, 3.07, 21.74], [-4.29, 1.43, 21.95], [-4.74, 0.3, 24.6], [-2.03, 4.94, 23.69], [-0.01, 5.62, 7.25], [-10.76, 4.4, 6.52], [-10.76, 3.06, 8.78], [-0.0, 1.53, 8.89], [-12.91, 6.07, 11.03], [-10.76, 4.55, 10.99], [-10.76, 3.04, 13.16], [0.0, 1.52, 13.16], [0.0, 0.0, 15.31], [-10.76, 4.56, 15.31], [-10.76, 3.04, 17.46], [0.0, 1.52, 17.46], [-12.9, 6.03, 19.54], [-10.72, 4.58, 19.6], [-10.66, 3.07, 21.74], [-12.9, 1.69, 21.55], [-12.9, 0.69, 23.89], [-10.86, 4.93, 23.69], [-11.29, 5.83, 36.68], [-9.67, 4.34, 36.17], [-9.67, 1.87, 35.86], [-9.67, 5.63, 34.98], [-11.29, 3.82, 34.55], [-11.29, 0.78, 33.7], [-9.67, 2.51, 33.25], [-9.67, 4.92, 32.58], [-9.67, 1.22, 31.94], [-11.29, 2.96, 31.48], [-11.29, 6.0, 30.59], [-9.68, 4.26, 30.13], [-9.67, 1.87, 29.49], [-9.67, 5.54, 28.82], [-11.29, 3.81, 28.36], [-11.28, 0.75, 27.53], [-9.66, 2.57, 27.08], [-9.71, 4.91, 26.29], [-9.65, 1.28, 25.9], [-11.27, 2.73, 25.38], [-1.61, 5.83, 36.68], [-12.9, 4.34, 36.17], [-12.9, 1.87, 35.86], [-12.9, 5.63, 34.98], [-1.6, 3.82, 34.55], [-1.6, 0.78, 33.7], [-12.9, 2.51, 33.25], [-12.9, 4.92, 32.58], [-12.9, 1.22, 31.94], [-1.61, 2.96, 31.48], [-1.61, 6.0, 30.59], [-12.9, 4.26, 30.12], [-12.9, 1.86, 29.49], [-12.9, 5.55, 28.82], [-1.6, 3.81, 28.36], [-1.61, 0.75, 27.53], [-12.9, 2.55, 27.05], [-12.9, 4.88, 26.01], [-12.9, 1.22, 25.92], [-1.62, 2.73, 25.38], [-4.83, 5.83, 36.68], [-3.22, 4.34, 36.17], [-3.22, 1.87, 35.86], [-3.22, 5.63, 34.98], [-4.83, 3.82, 34.55], [-4.83, 0.78, 33.7], [-3.22, 2.51, 33.25], [-3.22, 4.92, 32.58], [-3.22, 1.22, 31.94], [-4.83, 2.96, 31.48], [-4.83, 6.0, 30.59], [-3.21, 4.26, 30.13], [-3.22, 1.87, 29.49], [-3.22, 5.54, 28.82], [-4.83, 3.83, 28.37], [-4.85, 0.8, 27.51], [-3.23, 2.56, 27.08], [-3.18, 4.91, 26.29], [-3.24, 1.28, 25.9], [-4.82, 2.94, 25.34], [-8.06, 5.83, 36.68], [-6.45, 4.34, 36.17], [-6.45, 1.87, 35.86], [-6.45, 5.63, 34.98], [-8.06, 3.82, 34.55], [-8.06, 0.78, 33.7], [-6.45, 2.51, 33.25], [-6.45, 4.92, 32.58], [-6.45, 1.22, 31.94], [-8.06, 2.96, 31.48], [-8.06, 6.0, 30.59], [-6.45, 4.27, 30.13], [-6.45, 1.88, 29.49], [-6.45, 5.56, 28.82], [-8.06, 3.83, 28.37], [-8.05, 0.8, 27.51], [-6.45, 2.59, 27.03], [-6.45, 4.95, 26.3], [-6.45, 1.33, 25.78], [-8.07, 2.94, 25.34]], "relaxed_positions_A": [[-8.61, 5.62, 7.25], [-6.46, 4.4, 6.52], [-6.46, 3.06, 8.78], [-8.61, 1.53, 8.89], [-8.61, 6.07, 11.03], [-6.45, 4.55, 10.99], [-6.45, 3.04, 13.16], [-8.61, 1.52, 13.16], [-8.61, 0.0, 15.31], [-6.45, 4.56, 15.31], [-6.45, 3.04, 17.46], [-8.61, 1.52, 17.46], [-8.62, 0.03, 19.66], [-6.45, 4.6, 19.53], [-6.45, 2.76, 21.36], [-8.59, 1.42, 21.93], [-8.14, 0.3, 24.62], [-6.45, 4.43, 23.44], [-4.31, 5.62, 7.25], [-2.15, 4.4, 6.52], [-2.15, 3.06, 8.78], [-4.31, 1.53, 8.89], [-4.3, 6.07, 11.03], [-2.15, 4.55, 10.99], [-2.15, 3.04, 13.16], [-4.3, 1.52, 13.16], [-4.3, 0.0, 15.31], [-2.15, 4.56, 15.31], [-2.15, 3.04, 17.46], [-4.3, 1.52, 17.46], [-4.28, 0.03, 19.66], [-2.17, 4.57, 19.59], [-2.25, 3.05, 21.73], [-4.3, 1.42, 21.93], [-4.75, 0.3, 24.62], [-2.09, 4.89, 23.68], [-0.01, 5.62, 7.25], [-10.76, 4.4, 6.52], [-10.76, 3.06, 8.78], [-0.0, 1.53, 8.89], [-12.91, 6.07, 11.03], [-10.76, 4.55, 10.99], [-10.76, 3.04, 13.16], [0.0, 1.52, 13.16], [0.0, 0.0, 15.31], [-10.76, 4.56, 15.31], [-10.76, 3.04, 17.46], [0.0, 1.52, 17.46], [-12.91, 6.05, 19.59], [-10.73, 4.57, 19.59], [-10.65, 3.05, 21.73], [-12.9, 1.67, 21.61], [-12.9, 0.62, 23.94], [-10.81, 4.89, 23.68], [-11.29, 5.84, 36.72], [-9.67, 4.35, 36.21], [-9.67, 1.88, 35.9], [-9.67, 5.64, 35.02], [-11.29, 3.83, 34.59], [-11.29, 0.79, 33.74], [-9.67, 2.52, 33.29], [-9.67, 4.92, 32.62], [-9.67, 1.23, 31.98], [-11.29, 2.97, 31.53], [-11.29, 6.01, 30.63], [-9.68, 4.27, 30.16], [-9.67, 1.88, 29.53], [-9.66, 5.56, 28.85], [-11.29, 3.84, 28.38], [-11.28, 0.75, 27.55], [-9.67, 2.58, 27.13], [-9.72, 4.94, 26.32], [-9.65, 1.33, 25.9], [-11.27, 2.76, 25.43], [-1.61, 5.84, 36.72], [-12.9, 4.35, 36.21], [-12.9, 1.88, 35.9], [-12.9, 5.64, 35.02], [-1.6, 3.83, 34.59], [-1.6, 0.79, 33.74], [-12.9, 2.52, 33.29], [-12.9, 4.92, 32.62], [-12.9, 1.23, 31.98], [-1.61, 2.97, 31.53], [-1.61, 6.01, 30.63], [-12.9, 4.27, 30.15], [-12.9, 1.87, 29.51], [-12.9, 5.55, 28.84], [-1.6, 3.84, 28.38], [-1.61, 0.75, 27.55], [-12.9, 2.57, 27.1], [-12.9, 4.91, 26.11], [-12.9, 1.25, 25.93], [-1.62, 2.76, 25.43], [-4.83, 5.84, 36.72], [-3.22, 4.35, 36.21], [-3.22, 1.88, 35.9], [-3.22, 5.64, 35.02], [-4.83, 3.83, 34.59], [-4.83, 0.79, 33.74], [-3.22, 2.52, 33.29], [-3.22, 4.92, 32.62], [-3.22, 1.23, 31.98], [-4.83, 2.97, 31.53], [-4.83, 6.01, 30.63], [-3.21, 4.27, 30.16], [-3.22, 1.88, 29.53], [-3.23, 5.56, 28.85], [-4.83, 3.86, 28.39], [-4.85, 0.8, 27.52], [-3.23, 2.58, 27.13], [-3.17, 4.94, 26.32], [-3.24, 1.33, 25.9], [-4.83, 2.99, 25.38], [-8.06, 5.84, 36.72], [-6.45, 4.35, 36.21], [-6.45, 1.88, 35.9], [-6.45, 5.64, 35.02], [-8.06, 3.83, 34.59], [-8.06, 0.79, 33.74], [-6.45, 2.52, 33.29], [-6.45, 4.92, 32.62], [-6.45, 1.23, 31.98], [-8.06, 2.97, 31.53], [-8.06, 6.01, 30.63], [-6.45, 4.28, 30.17], [-6.45, 1.89, 29.53], [-6.45, 5.57, 28.86], [-8.06, 3.86, 28.39], [-8.05, 0.8, 27.52], [-6.45, 2.6, 27.08], [-6.45, 4.98, 26.35], [-6.45, 1.37, 25.8], [-8.07, 2.99, 25.38]], "largest_force_eV_per_A": 0.016}, "run_times": ["structure search with the learned potential PET-MAD and D3 (134 atoms): 376 s on 16 vCPUs (AMD EPYC).", "r²SCAN+rVV10 potentials and edges of a bulk crystal in our DFT code (2 atoms): 4 s on 16 vCPUs (AMD EPYC).", "HSE06 band edges of a bulk crystal in our DFT code (2 atoms): 26 s on 16 vCPUs (Intel Xeon).", "r²SCAN+rVV10 relaxation of a slab in our DFT code, 7 runs (54 to 134 atoms): 56 to 883 s each on 16 vCPUs (AMD EPYC).", "r²SCAN+rVV10 single point of a slab in our DFT code, 3 runs (134 atoms): 195 to 247 s each on 60 vCPUs (Intel Xeon).", "r²SCAN+rVV10 single point of a slab in our DFT code, 4 runs (54 to 80 atoms): 45 to 98 s each on 16 vCPUs (AMD EPYC, Intel Xeon)."]}